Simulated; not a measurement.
{"formula": "Gd2SiAt2", "space_group": "P-3m1", "property": "magnetic ground state among collinear orders", "method": {"name": "r²SCAN+rVV10", "program": "dft", "known_error": "On compounds whose moments are Gd's in our tests, it told rightly whether a magnet has a net moment or is an antiferromagnet in 74 of 88, and gave a net moment to 14 of the 68 antiferromagnets."}, "notes": ["The moments are spins alone, and a site's is that within a sphere whose radius is about 0.4 of its atom's shortest bond.", "The values with spin–orbit coupling rest on a further run, with no atom moved and the spins started along c. All the others leave it out.", "Nearly all the compounds of At from which the hull is built are copies of like elements' compounds, so a missing competing phase is likelier than usual.", "Spin–orbit coupling, left out unless a result names it, is strong in At. In our r²SCAN tests it raised four astatides' formation energies by 0.2 eV per At atom, lowered KAtF₄'s by as much, and narrowed the astatides' gaps by up to 0.9 eV.", "With spin–orbit coupling a gap in r²SCAN+rVV10 is usually too narrow, so it needn't be nearer the real one than the gap without."], "caution": "Some of these results are doubtful; see the notes after them.", "values": {"magnetic_order": "antiferromagnetic", "kind_of_order_is_decided_in_this_method": true, "net_moment_μB_per_formula_unit": 0.0, "site_moments_μB": {"Gd": [7.06, -7.06]}, "with_spin_orbit": {"sizes_of_spin_moments_μB": {"Gd": 7.04}}, "without_it_on_the_same_k_points": {"sizes_of_spin_moments_μB": {"Gd": 7.06}}, "list_of_orders": [{"order": "the ground state's order (spins opposed in 1/3 of the Gd–Gd pairs at 3.98 Å and 1/3 at 8.16 Å)", "energy_meV_per_magnetic_atom": -14.2}, {"order": "spins opposed in 1/3 of the Gd–Gd pairs at 3.98 Å and 2/3 at 8.16 Å", "energy_meV_per_magnetic_atom": -14.1}, {"order": "spins opposed in all of the Gd–Gd pairs at 3.98 Å and all at 8.16 Å", "energy_meV_per_magnetic_atom": -12.5}, {"order": "spins opposed in all of the Gd–Gd pairs at 3.98 Å and none at 8.16 Å", "energy_meV_per_magnetic_atom": -12.3}, {"order": "parallel spins", "energy_meV_per_magnetic_atom": 0}]}, "structure": {"cell": {"a": 4.275, "c": 10.904}, "sites": [["Gd", "2d", "1/3", "2/3", 0.1434], ["Si", "1a", 0, 0, 0], ["At", "2d", "1/3", "2/3", 0.6614]], "relaxed_in": "r²SCAN+rVV10", "starting_structure": "a guess, made by putting other elements into another crystal's structure, with its cell estimated from like compounds, by learned potentials and a fit to DFT's volumes"}, "ground_state": {"method": "r²SCAN+rVV10", "program": "dft", "energy_above_hull_meV_per_atom": 0}, "notes_on_the_results": {"notes": ["By their coarse meshes of k-points, the list's energies can be several meV off.", "Spins are opposed in 1/3 of the Gd–Gd pairs at 3.98 Å and in 2/3 at 4.28 Å. The spins form (100) layers 1.2 to 2.5 Å apart, two up and two down.", "This is the lowest state found from eight collinear starts. The list's distances and energies, per Gd, are from rougher runs with fewer k-points, on the structure relaxed from parallel spins. With the two compared states relaxed and with the full k-points, this state lies 14.0 meV per Gd below parallel spins. The list leaves out further states, from −5.2 up.", "In r²SCAN+rVV10, a gap as narrow as this crystal's is often half the real one, or less."]}}